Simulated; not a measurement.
{"series": "Thermal ALD from Rh(acac)(CO)2 and NH3", "what_changes": "the film or its face", "about": "These values are gathered from the members' own records, and the series may have further members that aren't given here. A pair of members is compared in the methods that have both. The methods disagree on it if two put it in opposite orders, each by more than any stated margin, and it's otherwise too close to tell if one is within that margin. Signs are counted likewise. A percentage is null where the mean size is within the margin. Agreement between methods doesn't show that they're right.", "quantities": [{"quantity": "the lowest temperature at which the film grows, limited or not, in K", "methods_and_checks": ["Our own mean-field simulations of thermal ALD on one face of the film, every 25 °C from 50 to 650 °C, with rate constants from plane-wave DFT: rev-vdW-DF2's structures and vibrations, and each functional's single points. Doses are 10 Pa of the precursor for 2 s and 100 Pa of each co-reactant for 10 s. optB88-vdW is close kin to rev-vdW-DF2, and RPBE has no dispersion, which can give a molecule a false barrier to landing. The model has only the film's own surface and buries free carbon only where a quantity says so, so it can miss the decomposition that ends a real window. It assumes that by-products never return, so that an uphill cycle can run, that a dose of Si or B limits itself, and that just one layer of a compound film can react in a cycle, and mixes freely. It also assumes that H and a co-reactant's own species don't crowd the precursor's, though in DFT's layers they do. Many windows rest on that, so a note gives rev-vdW-DF2's value with shared crowding where it differs. Each cycle has its own list of steps, whose choice can change a carbon-bearing precursor's growth hundreds of times, and decide whether there is any. A full layer can jam, since a step's products need their whole size in it, which can give a false lack of growth. Growth can be very sensitive to those sizes: making one residue 7% smaller cut one cycle's a hundredfold, and giving fragments that differ only in H their own sizes, in place of one, moved some onsets by over 200 K, in several functionals alike. Growth counts as the film's where it's near its composition, the precursor doesn't go on depositing with its residues, and no one foreign solid stays favoured, with over one atom a nm² of its foreign elements on the face, through all the doses (in unlimited growth, the precursor's) of the last cycle, or of most of the last ones where they swing. One usually is after some dose, so a real film may be impure. Growth doesn't count as self-limited where a longer dose of the precursor, or of a co-reactant with Al or Zn, was found to raise the deposit steeply, to several layers. All four functionals put every checked deposition from a halide, a carbonyl or RuO4 too far uphill, by about half of its enthalpy's mean size, so a lack of growth, or etching, may be false even where they agree. This model missed our pass mark against published processes (70% of each outcome right, and temperatures within 50 K, better than guessing their median and 75% in order). So did an earlier version, whose cases guided its changes. It ran at its own doses, on flat faces, and is fitted to no case, but wasn't built blind to any. Growth counted, self-limited or not, at any temperature that the paper tried, unless one foreign solid stayed favoured. The figures are rev-vdW-DF2's. Its new cases are too few for a pass. Of 6 processes that grew the metal, it grew it in 3, but all of those are just old cases with one more dose. In 6 that grew an oxide or a nitride, it grew no metal, but nothing else either. For 7 precursors, its temperatures of decomposition were a mean 219 K from the published ones (42% of the absolute temperature; +162 K with its sign), or 120 K (23%; +40 K) if their carbon can become graphite, against 85 K for guessing their median. Many of the published ones are only upper bounds, and one is disputed. On the old cases, which are no test of the changes, it grew the metal in 19 of the 24 that did (RPBE in 4, and rev-vdW-DF2 in 2 if every adsorbate crowds every other), and wrongly in 3 of the 11 that didn't. It was off by 78 K (16%; +58 K) in 18 lowest reported temperatures of growth, against 47 K for guessing, and by 267 K (50%; +255 K) in 8 of decomposition, or 126 K (24%; +37 K) with graphite, against 86 K. Temperatures outside 50 to 650 °C count as those ends, and without graphite 9 of the 15 precursors didn't decompose below 650 °C. Most of the processes that grew the metal burn the ligands of Ru, Rh or Ir, and none confirms the model's growth from a chloride, or of a silicide or an aluminide. The model also missed our pass mark on published processes for Co, Cu, Ni, Pt, W and four nitrides, with no silicide or aluminide among them. They were listed beforehand, but the model was then changed after runs on closely related cycles, and a few weren't calculated. In rev-vdW-DF2 it grew the metal in 13 of 15 that did (7 if every adsorbate crowds every other, and 4 in RPBE), though two of those were only a Cu precursor's own decomposition. The count stayed at 13 until more of nitrogen's steps were added, which made it 14, but that came after these results had been seen, so the gain is no test. It grew the metal in just 2 of 12 more that had been set aside as poorer tests. It grew a conducting nitride in 2 of 10 that did, and only from 450 °C. Of 28 that gave an oxide, another nitride or nothing, it wrongly grew the conductor in 11 (4 with that crowding), and nothing in 14. With O₂ or O₃ as the only co-reactant, all 12 processes of Co, Cu, Ni and W really gave oxides, but it gave the metal in 7. It was off by a mean 122 K (23% of the absolute temperature; +89 K with its sign) in 11 lowest reported temperatures of growth, most of all on the nitrides, against 79 K for guessing their median. In 11 temperatures of decomposition, many only bounds and none on Cu or Ni, it was off by 264 K (51%; +264 K), or 135 K (26%; +84 K) with graphite, against 66 K. Those figures count as 650 °C the 2 that didn't grow below that, and the 7 that didn't decompose (1 with graphite)."], "members": [{"member": "Rh(100)", "note": "With shared crowding, 823 K. The cycles already deposit from 698 K in rev-vdW-DF2 (solid C), 698 K in r²SCAN+rVV10 (solid C) and 698 K in optB88-vdW (solid C), and only the favouring of that solid keeps this from counting. How much of it would form wasn't calculated. The precursor's carbon has no sink in the model's main runs, so any that stays shuts the face, and limits the growth by assumption. A lack of deposition by the precursor alone, or a window's upper end, is therefore no sign that it's stable. In the other limit, if its carbon can also become graphite with no barrier, which may be too easy, the precursor alone first goes on depositing at 125 °C in rev-vdW-DF2. Only bare C atoms and chains become graphite, so any other fragments can jam the face, and delay that by over 100 K. Near or below the simulated amounts of C* and N*, DFT's layers rebuild the face or react, so their saturation is unsure, and a real face may go on reacting.", "rev-vdW-DF2": 748.0, "r²SCAN+rVV10": 773.0, "optB88-vdW": 798.0, "RPBE": 823.0}, {"member": "Rh(111)", "note": "None up to 923 K in rev-vdW-DF2, r²SCAN+rVV10, optB88-vdW and RPBE. The cycles already deposit from 498 K in rev-vdW-DF2 (solid C), 548 K in r²SCAN+rVV10 (solid C), 473 K in optB88-vdW (solid C) and 898 K in RPBE (solid C), and only the favouring of that solid keeps this from counting. How much of it would form wasn't calculated. The precursor's carbon has no sink in the model's main runs, so any that stays shuts the face, and limits the growth by assumption. A lack of deposition by the precursor alone, or a window's upper end, is therefore no sign that it's stable. In the other limit, if its carbon can also become graphite with no barrier, which may be too easy, the precursor alone first goes on depositing at 150 °C in rev-vdW-DF2. Only bare C atoms and chains become graphite, so any other fragments can jam the face, and delay that by over 100 K. Near or below the simulated amounts of CHC*, DFT's layers rebuild the face or react, so their saturation is unsure, and a real face may go on reacting."}, {"member": "Rh(211)", "note": "With shared crowding, 898 K. The cycles already deposit from 548 K in rev-vdW-DF2 (solid C), 548 K in r²SCAN+rVV10 (solid C), 498 K in optB88-vdW (solid C) and 548 K in RPBE (solid C), and only the favouring of that solid keeps this from counting. How much of it would form wasn't calculated. At 375 °C rev-vdW-DF2 favours solid C after Rh(acac)(CO)2, by 0.97 eV an atom. The model keeps such atoms on top, for another dose to remove, so a real film may be less pure, or that solid. In the model all sites are alike, and each fragment and top has the best place that was found, so on this face every site can act as the step's edge, and the terraces have no paths of their own. As the precursor lands, a ligand already lets go of much of its hold on the metal, so its binding includes that, and its first barriers aren't those of the whole molecule. Whether a search finds such a form is partly chance, and can make similar precursors' binding differ by over 2 eV. The precursor's carbon has no sink in the model's main runs, so any that stays shuts the face, and limits the growth by assumption. A lack of deposition by the precursor alone, or a window's upper end, is therefore no sign that it's stable. In the other limit, if its carbon can also become graphite with no barrier, which may be too easy, the precursor alone first goes on depositing at 125 °C in rev-vdW-DF2. Only bare C atoms and chains become graphite, so any other fragments can jam the face, and delay that by over 100 K. Near or below the simulated amounts of C*, DFT's layers rebuild the face or react, so their saturation is unsure, and a real face may go on reacting.", "rev-vdW-DF2": 623.0, "r²SCAN+rVV10": 648.0, "optB88-vdW": 623.0, "RPBE": 598.0}], "agreement": {"margin": 25.0, "all methods but RPBE": {"on_each_member's_sign": {"agree": 2, "disagree": 0}, "on_each_pair's_order": {"agree": 1, "disagree": 0}}, "all methods": {"on_each_member's_sign": {"agree": 2, "disagree": 0}, "on_each_pair's_order": {"agree": 1, "disagree": 0}}, "r²SCAN+rVV10 against rev-vdW-DF2": {"on_each_member's_sign": {"agree": 2, "disagree": 0}, "on_each_pair's_order": {"agree": 1, "disagree": 0}, "mean_difference": 25.0, "mean_absolute_difference_as_percent_of_the_mean_size": 3.6, "mean_absolute_difference_in_changes_between_members_as_percent_of_their_mean_size": 0.0}, "optB88-vdW against rev-vdW-DF2": {"on_each_member's_sign": {"agree": 2, "disagree": 0}, "on_each_pair's_order": {"agree": 1, "disagree": 0}, "mean_difference": 25.0, "mean_absolute_difference_as_percent_of_the_mean_size": 3.6, "mean_absolute_difference_in_changes_between_members_as_percent_of_their_mean_size": 40.0}, "RPBE against rev-vdW-DF2": {"on_each_member's_sign": {"agree": 2, "disagree": 0}, "on_each_pair's_order": {"agree": 1, "disagree": 0}, "mean_difference": 25.0, "mean_absolute_difference_as_percent_of_the_mean_size": 7.3, "mean_absolute_difference_in_changes_between_members_as_percent_of_their_mean_size": 80.0}}}, {"quantity": "the lowest temperature at which one dose of the precursor by itself leaves a C atom a nm² in broken ligands, in K", "methods_and_checks": ["Our own mean-field simulations of thermal ALD on one face of the film, every 25 °C from 50 to 650 °C, with rate constants from plane-wave DFT: rev-vdW-DF2's structures and vibrations, and each functional's single points. Doses are 10 Pa of the precursor for 2 s and 100 Pa of each co-reactant for 10 s. optB88-vdW is close kin to rev-vdW-DF2, and RPBE has no dispersion, which can give a molecule a false barrier to landing. The model has only the film's own surface and buries free carbon only where a quantity says so, so it can miss the decomposition that ends a real window. It assumes that by-products never return, so that an uphill cycle can run, that a dose of Si or B limits itself, and that just one layer of a compound film can react in a cycle, and mixes freely. It also assumes that H and a co-reactant's own species don't crowd the precursor's, though in DFT's layers they do. Many windows rest on that, so a note gives rev-vdW-DF2's value with shared crowding where it differs. Each cycle has its own list of steps, whose choice can change a carbon-bearing precursor's growth hundreds of times, and decide whether there is any. A full layer can jam, since a step's products need their whole size in it, which can give a false lack of growth. Growth can be very sensitive to those sizes: making one residue 7% smaller cut one cycle's a hundredfold, and giving fragments that differ only in H their own sizes, in place of one, moved some onsets by over 200 K, in several functionals alike. Growth counts as the film's where it's near its composition, the precursor doesn't go on depositing with its residues, and no one foreign solid stays favoured, with over one atom a nm² of its foreign elements on the face, through all the doses (in unlimited growth, the precursor's) of the last cycle, or of most of the last ones where they swing. One usually is after some dose, so a real film may be impure. Growth doesn't count as self-limited where a longer dose of the precursor, or of a co-reactant with Al or Zn, was found to raise the deposit steeply, to several layers. All four functionals put every checked deposition from a halide, a carbonyl or RuO4 too far uphill, by about half of its enthalpy's mean size, so a lack of growth, or etching, may be false even where they agree. This model missed our pass mark against published processes (70% of each outcome right, and temperatures within 50 K, better than guessing their median and 75% in order). So did an earlier version, whose cases guided its changes. It ran at its own doses, on flat faces, and is fitted to no case, but wasn't built blind to any. Growth counted, self-limited or not, at any temperature that the paper tried, unless one foreign solid stayed favoured. The figures are rev-vdW-DF2's. Its new cases are too few for a pass. Of 6 processes that grew the metal, it grew it in 3, but all of those are just old cases with one more dose. In 6 that grew an oxide or a nitride, it grew no metal, but nothing else either. For 7 precursors, its temperatures of decomposition were a mean 219 K from the published ones (42% of the absolute temperature; +162 K with its sign), or 120 K (23%; +40 K) if their carbon can become graphite, against 85 K for guessing their median. Many of the published ones are only upper bounds, and one is disputed. On the old cases, which are no test of the changes, it grew the metal in 19 of the 24 that did (RPBE in 4, and rev-vdW-DF2 in 2 if every adsorbate crowds every other), and wrongly in 3 of the 11 that didn't. It was off by 78 K (16%; +58 K) in 18 lowest reported temperatures of growth, against 47 K for guessing, and by 267 K (50%; +255 K) in 8 of decomposition, or 126 K (24%; +37 K) with graphite, against 86 K. Temperatures outside 50 to 650 °C count as those ends, and without graphite 9 of the 15 precursors didn't decompose below 650 °C. Most of the processes that grew the metal burn the ligands of Ru, Rh or Ir, and none confirms the model's growth from a chloride, or of a silicide or an aluminide. The model also missed our pass mark on published processes for Co, Cu, Ni, Pt, W and four nitrides, with no silicide or aluminide among them. They were listed beforehand, but the model was then changed after runs on closely related cycles, and a few weren't calculated. In rev-vdW-DF2 it grew the metal in 13 of 15 that did (7 if every adsorbate crowds every other, and 4 in RPBE), though two of those were only a Cu precursor's own decomposition. The count stayed at 13 until more of nitrogen's steps were added, which made it 14, but that came after these results had been seen, so the gain is no test. It grew the metal in just 2 of 12 more that had been set aside as poorer tests. It grew a conducting nitride in 2 of 10 that did, and only from 450 °C. Of 28 that gave an oxide, another nitride or nothing, it wrongly grew the conductor in 11 (4 with that crowding), and nothing in 14. With O₂ or O₃ as the only co-reactant, all 12 processes of Co, Cu, Ni and W really gave oxides, but it gave the metal in 7. It was off by a mean 122 K (23% of the absolute temperature; +89 K with its sign) in 11 lowest reported temperatures of growth, most of all on the nitrides, against 79 K for guessing their median. In 11 temperatures of decomposition, many only bounds and none on Cu or Ni, it was off by 264 K (51%; +264 K), or 135 K (26%; +84 K) with graphite, against 66 K. Those figures count as 650 °C the 2 that didn't grow below that, and the 7 that didn't decompose (1 with graphite)."], "members": [{"member": "Rh(100)", "note": "Perhaps lower in rev-vdW-DF2, r²SCAN+rVV10, optB88-vdW and RPBE. The precursor's carbon has no sink in the model's main runs, so any that stays shuts the face, and limits the growth by assumption. A lack of deposition by the precursor alone, or a window's upper end, is therefore no sign that it's stable. In the other limit, if its carbon can also become graphite with no barrier, which may be too easy, the precursor alone first goes on depositing at 125 °C in rev-vdW-DF2. Only bare C atoms and chains become graphite, so any other fragments can jam the face, and delay that by over 100 K. Near or below the simulated amounts of C*, DFT's layers rebuild the face or react, so their saturation is unsure, and a real face may go on reacting.", "rev-vdW-DF2": 323.0, "r²SCAN+rVV10": 323.0, "optB88-vdW": 323.0, "RPBE": 323.0}, {"member": "Rh(111)", "note": "Perhaps lower in rev-vdW-DF2, r²SCAN+rVV10, optB88-vdW and RPBE. The precursor's carbon has no sink in the model's main runs, so any that stays shuts the face, and limits the growth by assumption. A lack of deposition by the precursor alone, or a window's upper end, is therefore no sign that it's stable. In the other limit, if its carbon can also become graphite with no barrier, which may be too easy, the precursor alone first goes on depositing at 150 °C in rev-vdW-DF2. Only bare C atoms and chains become graphite, so any other fragments can jam the face, and delay that by over 100 K. Near or below the simulated amounts of CHC*, DFT's layers rebuild the face or react, so their saturation is unsure, and a real face may go on reacting.", "rev-vdW-DF2": 323.0, "r²SCAN+rVV10": 323.0, "optB88-vdW": 323.0, "RPBE": 323.0}, {"member": "Rh(211)", "note": "Perhaps lower in rev-vdW-DF2, r²SCAN+rVV10, optB88-vdW and RPBE. In the model all sites are alike, and each fragment and top has the best place that was found, so on this face every site can act as the step's edge, and the terraces have no paths of their own. As the precursor lands, a ligand already lets go of much of its hold on the metal, so its binding includes that, and its first barriers aren't those of the whole molecule. Whether a search finds such a form is partly chance, and can make similar precursors' binding differ by over 2 eV. The precursor's carbon has no sink in the model's main runs, so any that stays shuts the face, and limits the growth by assumption. A lack of deposition by the precursor alone, or a window's upper end, is therefore no sign that it's stable. In the other limit, if its carbon can also become graphite with no barrier, which may be too easy, the precursor alone first goes on depositing at 125 °C in rev-vdW-DF2. Only bare C atoms and chains become graphite, so any other fragments can jam the face, and delay that by over 100 K. Near or below the simulated amounts of C*, DFT's layers rebuild the face or react, so their saturation is unsure, and a real face may go on reacting.", "rev-vdW-DF2": 323.0, "r²SCAN+rVV10": 323.0, "optB88-vdW": 323.0, "RPBE": 323.0}], "agreement": {"margin": 25.0, "all methods but RPBE": {"on_each_member's_sign": {"agree": 3, "disagree": 0}, "on_each_pair's_order": {"agree": 0, "disagree": 0, "too_close_to_tell": 3}}, "all methods": {"on_each_member's_sign": {"agree": 3, "disagree": 0}, "on_each_pair's_order": {"agree": 0, "disagree": 0, "too_close_to_tell": 3}}, "r²SCAN+rVV10 against rev-vdW-DF2": {"on_each_member's_sign": {"agree": 3, "disagree": 0}, "on_each_pair's_order": {"agree": 0, "disagree": 0, "too_close_to_tell": 3}, "mean_difference": 0.0, "mean_absolute_difference_as_percent_of_the_mean_size": 0.0, "mean_absolute_difference_in_changes_between_members_as_percent_of_their_mean_size": null}, "optB88-vdW against rev-vdW-DF2": {"on_each_member's_sign": {"agree": 3, "disagree": 0}, "on_each_pair's_order": {"agree": 0, "disagree": 0, "too_close_to_tell": 3}, "mean_difference": 0.0, "mean_absolute_difference_as_percent_of_the_mean_size": 0.0, "mean_absolute_difference_in_changes_between_members_as_percent_of_their_mean_size": null}, "RPBE against rev-vdW-DF2": {"on_each_member's_sign": {"agree": 3, "disagree": 0}, "on_each_pair's_order": {"agree": 0, "disagree": 0, "too_close_to_tell": 3}, "mean_difference": 0.0, "mean_absolute_difference_as_percent_of_the_mean_size": 0.0, "mean_absolute_difference_in_changes_between_members_as_percent_of_their_mean_size": null}}}, {"quantity": "the lowest temperature at which the precursor by itself goes on depositing if its carbon can also become graphite with no barrier, in K", "methods_and_checks": ["Our own mean-field simulations of thermal ALD on one face of the film, every 25 °C from 50 to 650 °C, with rate constants from plane-wave DFT: rev-vdW-DF2's structures and vibrations, and each functional's single points. Doses are 10 Pa of the precursor for 2 s and 100 Pa of each co-reactant for 10 s. optB88-vdW is close kin to rev-vdW-DF2, and RPBE has no dispersion, which can give a molecule a false barrier to landing. The model has only the film's own surface and buries free carbon only where a quantity says so, so it can miss the decomposition that ends a real window. It assumes that by-products never return, so that an uphill cycle can run, that a dose of Si or B limits itself, and that just one layer of a compound film can react in a cycle, and mixes freely. It also assumes that H and a co-reactant's own species don't crowd the precursor's, though in DFT's layers they do. Many windows rest on that, so a note gives rev-vdW-DF2's value with shared crowding where it differs. Each cycle has its own list of steps, whose choice can change a carbon-bearing precursor's growth hundreds of times, and decide whether there is any. A full layer can jam, since a step's products need their whole size in it, which can give a false lack of growth. Growth can be very sensitive to those sizes: making one residue 7% smaller cut one cycle's a hundredfold, and giving fragments that differ only in H their own sizes, in place of one, moved some onsets by over 200 K, in several functionals alike. Growth counts as the film's where it's near its composition, the precursor doesn't go on depositing with its residues, and no one foreign solid stays favoured, with over one atom a nm² of its foreign elements on the face, through all the doses (in unlimited growth, the precursor's) of the last cycle, or of most of the last ones where they swing. One usually is after some dose, so a real film may be impure. Growth doesn't count as self-limited where a longer dose of the precursor, or of a co-reactant with Al or Zn, was found to raise the deposit steeply, to several layers. All four functionals put every checked deposition from a halide, a carbonyl or RuO4 too far uphill, by about half of its enthalpy's mean size, so a lack of growth, or etching, may be false even where they agree. This model missed our pass mark against published processes (70% of each outcome right, and temperatures within 50 K, better than guessing their median and 75% in order). So did an earlier version, whose cases guided its changes. It ran at its own doses, on flat faces, and is fitted to no case, but wasn't built blind to any. Growth counted, self-limited or not, at any temperature that the paper tried, unless one foreign solid stayed favoured. The figures are rev-vdW-DF2's. Its new cases are too few for a pass. Of 6 processes that grew the metal, it grew it in 3, but all of those are just old cases with one more dose. In 6 that grew an oxide or a nitride, it grew no metal, but nothing else either. For 7 precursors, its temperatures of decomposition were a mean 219 K from the published ones (42% of the absolute temperature; +162 K with its sign), or 120 K (23%; +40 K) if their carbon can become graphite, against 85 K for guessing their median. Many of the published ones are only upper bounds, and one is disputed. On the old cases, which are no test of the changes, it grew the metal in 19 of the 24 that did (RPBE in 4, and rev-vdW-DF2 in 2 if every adsorbate crowds every other), and wrongly in 3 of the 11 that didn't. It was off by 78 K (16%; +58 K) in 18 lowest reported temperatures of growth, against 47 K for guessing, and by 267 K (50%; +255 K) in 8 of decomposition, or 126 K (24%; +37 K) with graphite, against 86 K. Temperatures outside 50 to 650 °C count as those ends, and without graphite 9 of the 15 precursors didn't decompose below 650 °C. Most of the processes that grew the metal burn the ligands of Ru, Rh or Ir, and none confirms the model's growth from a chloride, or of a silicide or an aluminide. The model also missed our pass mark on published processes for Co, Cu, Ni, Pt, W and four nitrides, with no silicide or aluminide among them. They were listed beforehand, but the model was then changed after runs on closely related cycles, and a few weren't calculated. In rev-vdW-DF2 it grew the metal in 13 of 15 that did (7 if every adsorbate crowds every other, and 4 in RPBE), though two of those were only a Cu precursor's own decomposition. The count stayed at 13 until more of nitrogen's steps were added, which made it 14, but that came after these results had been seen, so the gain is no test. It grew the metal in just 2 of 12 more that had been set aside as poorer tests. It grew a conducting nitride in 2 of 10 that did, and only from 450 °C. Of 28 that gave an oxide, another nitride or nothing, it wrongly grew the conductor in 11 (4 with that crowding), and nothing in 14. With O₂ or O₃ as the only co-reactant, all 12 processes of Co, Cu, Ni and W really gave oxides, but it gave the metal in 7. It was off by a mean 122 K (23% of the absolute temperature; +89 K with its sign) in 11 lowest reported temperatures of growth, most of all on the nitrides, against 79 K for guessing their median. In 11 temperatures of decomposition, many only bounds and none on Cu or Ni, it was off by 264 K (51%; +264 K), or 135 K (26%; +84 K) with graphite, against 66 K. Those figures count as 650 °C the 2 that didn't grow below that, and the 7 that didn't decompose (1 with graphite)."], "members": [{"member": "Rh(100)", "note": "The precursor's carbon has no sink in the model's main runs, so any that stays shuts the face, and limits the growth by assumption. A lack of deposition by the precursor alone, or a window's upper end, is therefore no sign that it's stable. In the other limit, if its carbon can also become graphite with no barrier, which may be too easy, the precursor alone first goes on depositing at 125 °C in rev-vdW-DF2. Only bare C atoms and chains become graphite, so any other fragments can jam the face, and delay that by over 100 K. Near or below the simulated amounts of C*, DFT's layers rebuild the face or react, so their saturation is unsure, and a real face may go on reacting.", "rev-vdW-DF2": 398.0, "r²SCAN+rVV10": 448.0, "optB88-vdW": 448.0, "RPBE": 398.0}, {"member": "Rh(111)", "note": "The precursor's carbon has no sink in the model's main runs, so any that stays shuts the face, and limits the growth by assumption. A lack of deposition by the precursor alone, or a window's upper end, is therefore no sign that it's stable. In the other limit, if its carbon can also become graphite with no barrier, which may be too easy, the precursor alone first goes on depositing at 150 °C in rev-vdW-DF2. Only bare C atoms and chains become graphite, so any other fragments can jam the face, and delay that by over 100 K. Near or below the simulated amounts of CHC*, DFT's layers rebuild the face or react, so their saturation is unsure, and a real face may go on reacting.", "rev-vdW-DF2": 423.0, "r²SCAN+rVV10": 448.0, "optB88-vdW": 423.0, "RPBE": 423.0}, {"member": "Rh(211)", "note": "In the model all sites are alike, and each fragment and top has the best place that was found, so on this face every site can act as the step's edge, and the terraces have no paths of their own. As the precursor lands, a ligand already lets go of much of its hold on the metal, so its binding includes that, and its first barriers aren't those of the whole molecule. Whether a search finds such a form is partly chance, and can make similar precursors' binding differ by over 2 eV. The precursor's carbon has no sink in the model's main runs, so any that stays shuts the face, and limits the growth by assumption. A lack of deposition by the precursor alone, or a window's upper end, is therefore no sign that it's stable. In the other limit, if its carbon can also become graphite with no barrier, which may be too easy, the precursor alone first goes on depositing at 125 °C in rev-vdW-DF2. Only bare C atoms and chains become graphite, so any other fragments can jam the face, and delay that by over 100 K. Near or below the simulated amounts of C*, DFT's layers rebuild the face or react, so their saturation is unsure, and a real face may go on reacting.", "rev-vdW-DF2": 398.0, "r²SCAN+rVV10": 423.0, "optB88-vdW": 423.0, "RPBE": 398.0}], "agreement": {"margin": 25.0, "all methods but RPBE": {"on_each_member's_sign": {"agree": 3, "disagree": 0}, "on_each_pair's_order": {"agree": 0, "disagree": 0, "too_close_to_tell": 3}}, "all methods": {"on_each_member's_sign": {"agree": 3, "disagree": 0}, "on_each_pair's_order": {"agree": 0, "disagree": 0, "too_close_to_tell": 3}}, "r²SCAN+rVV10 against rev-vdW-DF2": {"on_each_member's_sign": {"agree": 3, "disagree": 0}, "on_each_pair's_order": {"agree": 0, "disagree": 0, "too_close_to_tell": 3}, "mean_difference": 33.3, "mean_absolute_difference_as_percent_of_the_mean_size": 8.2, "mean_absolute_difference_in_changes_between_members_as_percent_of_their_mean_size": null}, "optB88-vdW against rev-vdW-DF2": {"on_each_member's_sign": {"agree": 3, "disagree": 0}, "on_each_pair's_order": {"agree": 0, "disagree": 0, "too_close_to_tell": 3}, "mean_difference": 25.0, "mean_absolute_difference_as_percent_of_the_mean_size": 6.2, "mean_absolute_difference_in_changes_between_members_as_percent_of_their_mean_size": null}, "RPBE against rev-vdW-DF2": {"on_each_member's_sign": {"agree": 3, "disagree": 0}, "on_each_pair's_order": {"agree": 0, "disagree": 0, "too_close_to_tell": 3}, "mean_difference": 0.0, "mean_absolute_difference_as_percent_of_the_mean_size": 0.0, "mean_absolute_difference_in_changes_between_members_as_percent_of_their_mean_size": null}}}, {"quantity": "the width of the film's window of self-limited growth up to 400 °C, in K (25 for each temperature in it)", "methods_and_checks": ["Our own mean-field simulations of thermal ALD on one face of the film, every 25 °C from 50 to 650 °C, with rate constants from plane-wave DFT: rev-vdW-DF2's structures and vibrations, and each functional's single points. Doses are 10 Pa of the precursor for 2 s and 100 Pa of each co-reactant for 10 s. optB88-vdW is close kin to rev-vdW-DF2, and RPBE has no dispersion, which can give a molecule a false barrier to landing. The model has only the film's own surface and buries free carbon only where a quantity says so, so it can miss the decomposition that ends a real window. It assumes that by-products never return, so that an uphill cycle can run, that a dose of Si or B limits itself, and that just one layer of a compound film can react in a cycle, and mixes freely. It also assumes that H and a co-reactant's own species don't crowd the precursor's, though in DFT's layers they do. Many windows rest on that, so a note gives rev-vdW-DF2's value with shared crowding where it differs. Each cycle has its own list of steps, whose choice can change a carbon-bearing precursor's growth hundreds of times, and decide whether there is any. A full layer can jam, since a step's products need their whole size in it, which can give a false lack of growth. Growth can be very sensitive to those sizes: making one residue 7% smaller cut one cycle's a hundredfold, and giving fragments that differ only in H their own sizes, in place of one, moved some onsets by over 200 K, in several functionals alike. Growth counts as the film's where it's near its composition, the precursor doesn't go on depositing with its residues, and no one foreign solid stays favoured, with over one atom a nm² of its foreign elements on the face, through all the doses (in unlimited growth, the precursor's) of the last cycle, or of most of the last ones where they swing. One usually is after some dose, so a real film may be impure. Growth doesn't count as self-limited where a longer dose of the precursor, or of a co-reactant with Al or Zn, was found to raise the deposit steeply, to several layers. All four functionals put every checked deposition from a halide, a carbonyl or RuO4 too far uphill, by about half of its enthalpy's mean size, so a lack of growth, or etching, may be false even where they agree. This model missed our pass mark against published processes (70% of each outcome right, and temperatures within 50 K, better than guessing their median and 75% in order). So did an earlier version, whose cases guided its changes. It ran at its own doses, on flat faces, and is fitted to no case, but wasn't built blind to any. Growth counted, self-limited or not, at any temperature that the paper tried, unless one foreign solid stayed favoured. The figures are rev-vdW-DF2's. Its new cases are too few for a pass. Of 6 processes that grew the metal, it grew it in 3, but all of those are just old cases with one more dose. In 6 that grew an oxide or a nitride, it grew no metal, but nothing else either. For 7 precursors, its temperatures of decomposition were a mean 219 K from the published ones (42% of the absolute temperature; +162 K with its sign), or 120 K (23%; +40 K) if their carbon can become graphite, against 85 K for guessing their median. Many of the published ones are only upper bounds, and one is disputed. On the old cases, which are no test of the changes, it grew the metal in 19 of the 24 that did (RPBE in 4, and rev-vdW-DF2 in 2 if every adsorbate crowds every other), and wrongly in 3 of the 11 that didn't. It was off by 78 K (16%; +58 K) in 18 lowest reported temperatures of growth, against 47 K for guessing, and by 267 K (50%; +255 K) in 8 of decomposition, or 126 K (24%; +37 K) with graphite, against 86 K. Temperatures outside 50 to 650 °C count as those ends, and without graphite 9 of the 15 precursors didn't decompose below 650 °C. Most of the processes that grew the metal burn the ligands of Ru, Rh or Ir, and none confirms the model's growth from a chloride, or of a silicide or an aluminide. The model also missed our pass mark on published processes for Co, Cu, Ni, Pt, W and four nitrides, with no silicide or aluminide among them. They were listed beforehand, but the model was then changed after runs on closely related cycles, and a few weren't calculated. In rev-vdW-DF2 it grew the metal in 13 of 15 that did (7 if every adsorbate crowds every other, and 4 in RPBE), though two of those were only a Cu precursor's own decomposition. The count stayed at 13 until more of nitrogen's steps were added, which made it 14, but that came after these results had been seen, so the gain is no test. It grew the metal in just 2 of 12 more that had been set aside as poorer tests. It grew a conducting nitride in 2 of 10 that did, and only from 450 °C. Of 28 that gave an oxide, another nitride or nothing, it wrongly grew the conductor in 11 (4 with that crowding), and nothing in 14. With O₂ or O₃ as the only co-reactant, all 12 processes of Co, Cu, Ni and W really gave oxides, but it gave the metal in 7. It was off by a mean 122 K (23% of the absolute temperature; +89 K with its sign) in 11 lowest reported temperatures of growth, most of all on the nitrides, against 79 K for guessing their median. In 11 temperatures of decomposition, many only bounds and none on Cu or Ni, it was off by 264 K (51%; +264 K), or 135 K (26%; +84 K) with graphite, against 66 K. Those figures count as 650 °C the 2 that didn't grow below that, and the 7 that didn't decompose (1 with graphite)."], "members": [{"member": "Rh(100)", "note": "The precursor's carbon has no sink in the model's main runs, so any that stays shuts the face, and limits the growth by assumption. A lack of deposition by the precursor alone, or a window's upper end, is therefore no sign that it's stable. In the other limit, if its carbon can also become graphite with no barrier, which may be too easy, the precursor alone first goes on depositing at 125 °C in rev-vdW-DF2. Only bare C atoms and chains become graphite, so any other fragments can jam the face, and delay that by over 100 K. Near or below the simulated amounts of C* and N*, DFT's layers rebuild the face or react, so their saturation is unsure, and a real face may go on reacting.", "rev-vdW-DF2": 0.0, "r²SCAN+rVV10": 0.0, "optB88-vdW": 0.0, "RPBE": 0.0}, {"member": "Rh(111)", "note": "The precursor's carbon has no sink in the model's main runs, so any that stays shuts the face, and limits the growth by assumption. A lack of deposition by the precursor alone, or a window's upper end, is therefore no sign that it's stable. In the other limit, if its carbon can also become graphite with no barrier, which may be too easy, the precursor alone first goes on depositing at 150 °C in rev-vdW-DF2. Only bare C atoms and chains become graphite, so any other fragments can jam the face, and delay that by over 100 K. Near or below the simulated amounts of CHC*, DFT's layers rebuild the face or react, so their saturation is unsure, and a real face may go on reacting.", "rev-vdW-DF2": 0.0, "r²SCAN+rVV10": 0.0, "optB88-vdW": 0.0, "RPBE": 0.0}, {"member": "Rh(211)", "note": "With shared crowding, 0 K. The precursor's own deposition leaves 0 K of rev-vdW-DF2's window if its carbon can also become graphite with no barrier. At 375 °C rev-vdW-DF2 favours solid C after Rh(acac)(CO)2, by 0.97 eV an atom. The model keeps such atoms on top, for another dose to remove, so a real film may be less pure, or that solid. In the model all sites are alike, and each fragment and top has the best place that was found, so on this face every site can act as the step's edge, and the terraces have no paths of their own. As the precursor lands, a ligand already lets go of much of its hold on the metal, so its binding includes that, and its first barriers aren't those of the whole molecule. Whether a search finds such a form is partly chance, and can make similar precursors' binding differ by over 2 eV. The precursor's carbon has no sink in the model's main runs, so any that stays shuts the face, and limits the growth by assumption. A lack of deposition by the precursor alone, or a window's upper end, is therefore no sign that it's stable. In the other limit, if its carbon can also become graphite with no barrier, which may be too easy, the precursor alone first goes on depositing at 125 °C in rev-vdW-DF2. Only bare C atoms and chains become graphite, so any other fragments can jam the face, and delay that by over 100 K. Near or below the simulated amounts of C*, DFT's layers rebuild the face or react, so their saturation is unsure, and a real face may go on reacting.", "rev-vdW-DF2": 75.0, "r²SCAN+rVV10": 50.0, "optB88-vdW": 75.0, "RPBE": 100.0}], "agreement": {"margin": 25.0, "all methods but RPBE": {"on_each_member's_sign": {"agree": 1, "disagree": 0, "too_close_to_tell": 2}, "on_each_pair's_order": {"agree": 2, "disagree": 0, "too_close_to_tell": 1}}, "all methods": {"on_each_member's_sign": {"agree": 1, "disagree": 0, "too_close_to_tell": 2}, "on_each_pair's_order": {"agree": 2, "disagree": 0, "too_close_to_tell": 1}}, "r²SCAN+rVV10 against rev-vdW-DF2": {"on_each_member's_sign": {"agree": 1, "disagree": 0, "too_close_to_tell": 2}, "on_each_pair's_order": {"agree": 2, "disagree": 0, "too_close_to_tell": 1}, "mean_difference": -8.33, "mean_absolute_difference_as_percent_of_the_mean_size": null, "mean_absolute_difference_in_changes_between_members_as_percent_of_their_mean_size": 33.3}, "optB88-vdW against rev-vdW-DF2": {"on_each_member's_sign": {"agree": 1, "disagree": 0, "too_close_to_tell": 2}, "on_each_pair's_order": {"agree": 2, "disagree": 0, "too_close_to_tell": 1}, "mean_difference": 0.0, "mean_absolute_difference_as_percent_of_the_mean_size": null, "mean_absolute_difference_in_changes_between_members_as_percent_of_their_mean_size": 0.0}, "RPBE against rev-vdW-DF2": {"on_each_member's_sign": {"agree": 1, "disagree": 0, "too_close_to_tell": 2}, "on_each_pair's_order": {"agree": 2, "disagree": 0, "too_close_to_tell": 1}, "mean_difference": 8.33, "mean_absolute_difference_as_percent_of_the_mean_size": null, "mean_absolute_difference_in_changes_between_members_as_percent_of_their_mean_size": 33.3}}}]}